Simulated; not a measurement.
{"property": "segregation of a dopant, solute or vacancy to a planar fault", "host": "Pt", "host_structure": "fcc", "fault": "top of the slip by 1/6[1 1 -2] on (1 1 1)", "guest": "Ti on a site of Pt", "series": ["Guests on sites of Pt at the top of the slip by 1/6[1 1 -2] on (1 1 1) in fcc Pt"], "definition": "A segregation energy is that of the cell with the guest at a site, less that with it at the reference, 10.3 Å from the fault's middle. A negative one means that the fault binds the guest. The crystal has slipped by 0.88 of the vector, where its energy is highest, so a negative one lowers the barrier to slip.", "method": "r²SCAN, with plane waves and PAW, in a fixed periodic cell of 120 sites, in which the faults lie 23 Å apart and the guest 9.7 Å from its images. The learned potential PET-MAD, which knows no charge, relaxed 15 starts, with the guest or its neighbours pushed off each site. r²SCAN relaxed every atom, from each ideal site, keeping each start's symmetry, with each atomic plane's centre held sideways. The plane waves faded out smoothly about a cutoff of 570 eV, with Gaussian smearing of 0.2 eV, and energies are taken to zero width. It was relaxed on 4×4×1 k-points, and its energy is on 7×7×2. The DFT code's search for lower electronic states ran on each final structure, on the coarser mesh, and included magnetic ones. PBEsol and RPBE repeated the main sites as single points on r²SCAN's structures, at 330 and 330 eV. The structures were scaled by 0.994 for PBEsol and 1.013 for RPBE, which brings the pure host to that functional's own volume. There is no spin–orbit coupling, and no vibration or temperature. Neighbours are listed out to 3.40 Å, or to 1.22 times the nearest one's distance if that is more.", "known_errors": "These segregation energies haven't been checked against measurements. Wider or longer cells, or denser k-meshes, moved the energies of ten substitutional solutes in nonmagnetic elemental metals by 0.005 eV (5%) on average, and at most by 0.02. Larger cells weren't tried in compounds. A search with three times the starts and no symmetry changed one of 13 cases drawn at random, none of them an interstitial, by over 0.01 eV. That was Ni in TiN, by 0.06, which can leave its site in several directions. A metal's expansion is an estimate, corrected by the finer mesh's stress and a guessed stiffness, and can differ by 0.05 Å from its relaxed structure's.", "doubts": ["Some of these results are doubtful; see the notes after them."], "segregation_energy_on_the_site_nearest_the_fault's_middle_eV": {"r2SCAN": 0.017, "PBEsol": -0.004, "RPBE": 0.002}, "agreement": "A method is within 0.01 of zero, so the sign is unsure. They span 0.021, or 274% of their mean size.", "lowest_site_near_the_fault": {"height_ang": -3.47, "segregation_energy_eV": {"r2SCAN": -0.059, "PBEsol": -0.068, "RPBE": -0.059}}, "sites": [{"height_ang": -1.17, "segregation_energy_eV": {"r2SCAN": 0.017, "PBEsol": -0.004, "RPBE": 0.002}, "r2SCAN": {"without_the_guest": {"neighbours_ang": "8 Pt at 2.787, 3 Pt at 2.806, 1 Pt at 2.950", "bader_charge_e": -0.01}, "neighbours_ang": "2 Pt at 2.717, 2 Pt at 2.727, 3 Pt at 2.750, 3 Pt at 2.764, 1 Pt at 2.769, 1 Pt at 2.862", "move_off_the_site_ang": 0.05, "bader_charge_e": 1.71, "segregation_on_the_coarser_mesh_eV": 0.027}}, {"height_ang": -3.47, "segregation_energy_eV": {"r2SCAN": -0.059, "PBEsol": -0.068, "RPBE": -0.059}, "r2SCAN": {"without_the_guest": {"neighbours_ang": "3 Pt at 2.782, 6 Pt at 2.787, 3 Pt at 2.806", "bader_charge_e": 0.01}, "neighbours_ang": "2 Pt at 2.728, 3 Pt at 2.737, 2 Pt at 2.745, 2 Pt at 2.748, 2 Pt at 2.760, 1 Pt at 2.765", "move_off_the_site_ang": 0.06, "bader_charge_e": 1.72, "segregation_on_the_coarser_mesh_eV": -0.061}}, {"height_ang": -5.74, "segregation_energy_eV": {"r2SCAN": -0.048}, "r2SCAN": {"without_the_guest": {"neighbours_ang": "6 Pt at 2.784, 6 Pt at 2.787", "bader_charge_e": 0.0}, "neighbours_ang": "3 Pt at 2.722, 3 Pt at 2.738, 6 Pt at 2.743", "move_off_the_site_ang": 0.01, "bader_charge_e": 1.71, "segregation_on_the_coarser_mesh_eV": -0.058}}, {"height_ang": -8.01, "segregation_energy_eV": {"r2SCAN": -0.016}, "r2SCAN": {"without_the_guest": {"neighbours_ang": "12 Pt at 2.786", "bader_charge_e": 0.0}, "neighbours_ang": "6 Pt at 2.731, 4 Pt at 2.743, 2 Pt at 2.747", "move_off_the_site_ang": 0.01, "bader_charge_e": 1.71, "segregation_on_the_coarser_mesh_eV": -0.026}}, {"height_ang": -10.29, "role": "the reference", "stands_at_eV": 0.0, "r2SCAN": {"without_the_guest": {"neighbours_ang": "12 Pt at 2.787", "bader_charge_e": 0.0}, "neighbours_ang": "4 Pt at 2.732, 2 Pt at 2.735, 4 Pt at 2.742, 2 Pt at 2.748", "move_off_the_site_ang": 0.0, "bader_charge_e": 1.71}}], "change_in_the_fault's_energy_for_each_percent_of_those_sites_mJ_per_m2": {"about": "It's an estimate for dilute guests spread at random, with no segregation. One part sums the energies on the 6 atomic planes of Pt nearest the fault, and is uncertain by about 2.3, from the reference alone. The other is from the fault's own stress, as each per cent changes the lattice by −0.018%, taken as alike along all axes.", "r2SCAN": -5.1, "its_parts": {"from_the_sites": -4.3, "from_the_lattice": -0.8}}, "relaxation_volume_at_the_reference_from_the_cell's_pressure_r2SCAN_ang3": -0.8, "clean_fault_r2SCAN": {"energy_mJ_per_m2": 338, "expansion_along_the_normal_ang": 0.09, "volume_for_each_site_ang3": 15.37}, "perfect_crystal_r2SCAN": {"space_group": "Fm-3m (225)", "unstrained_cell_to_which_the_indices_refer": {"a_ang": 3.942, "b_ang": 3.942, "c_ang": 3.942, "alpha": 90.0, "beta": 90.0, "gamma": 90.0}, "bulk_modulus_at_fixed_shape_and_sites_GPa": 271}, "structures_r2SCAN": {"about": "The atoms are those nearest the guest, in Å from it, with z along the fault's normal.", "cell_ang": [[8.361, -4.827, 0.0], [0.0, 9.655, 0.0], [-0.167, 1.513, 22.847]], "at_a_height_of_-1.17_ang": ["Ti 0.000 0.000 0.000", "Pt -0.130 1.528 2.243", "Pt 1.260 -0.880 2.241", "Pt -1.338 -2.376 -0.044", "Pt -2.726 0.024 -0.042", "Pt -1.356 2.389 -0.033", "Pt -1.345 -0.780 -2.269", "Pt 1.394 -2.371 -0.038", "Pt 0.025 1.590 -2.260", "Pt 1.403 2.381 -0.020", "Pt 1.391 -0.777 -2.261", "Pt 2.769 0.020 -0.022", "Pt -1.526 -0.885 2.254", "Pt 2.660 1.534 2.307", "Pt -2.789 1.637 -2.334", "Pt 0.024 -3.239 -2.336", "Pt 2.835 1.635 -2.326", "Pt -2.944 1.519 2.294", "Pt -0.154 -3.313 2.293", "Pt -0.139 -0.084 4.568", "Pt 1.248 3.941 2.298", "Pt 4.038 -0.894 2.297", "Pt -4.143 -2.395 -0.048", "Pt -1.551 3.925 2.290", "Pt 2.627 -3.308 2.288", "Pt -4.138 -0.777 -2.340", "Pt -2.741 -3.199 -2.341", "Pt -4.164 2.435 -0.045", "Pt 0.029 -4.827 -0.044", "Pt -1.369 0.816 -4.564"], "at_the_reference": ["Ti 0.000 0.000 0.000", "Pt -0.001 1.577 -2.227", "Pt 1.368 0.786 2.230", "Pt 1.369 -0.795 -2.228", "Pt -1.369 0.786 2.231", "Pt -1.370 -0.794 -2.228", "Pt -0.001 -1.585 2.230", "Pt 1.371 2.374 0.003", "Pt -1.372 2.373 0.004", "Pt 2.742 -0.004 0.001", "Pt -2.744 -0.004 0.002", "Pt 1.371 -2.380 0.001", "Pt -1.373 -2.381 0.001", "Pt 2.809 1.621 -2.274", "Pt -2.811 1.620 -2.274", "Pt 0.000 3.244 2.278", "Pt 2.811 -1.627 2.277", "Pt -0.001 -3.251 -2.274", "Pt -2.812 -1.627 2.277", "Pt -0.001 1.607 4.521", "Pt 1.394 0.802 -4.520", "Pt 1.393 -0.809 4.520", "Pt -1.395 0.802 -4.520", "Pt -1.395 -0.809 4.520", "Pt -0.001 -1.614 -4.521", "Pt -1.399 3.995 -2.266", "Pt 2.763 3.208 2.270", "Pt 4.160 0.785 2.269", "Pt 4.161 -0.791 -2.266", "Pt -2.764 3.207 2.270"]}, "notes_on_the_results": {"doubts": ["The two farthest sites differ by 0.016 eV, or 27% of the largest energy near the fault, so the reference is that uncertain."]}, "run_times": ["r²SCAN relaxation of the perfect crystal, in the DFT code (1 atoms): 16 s on 8 vCPUs (AMD EPYC).", "r²SCAN single points of the perfect crystal, in the DFT code (10 atoms): 279 s on 8 vCPUs (AMD EPYC).", "r²SCAN relaxations and single points along a slip, in the DFT code, 2 runs (10 atoms): 552 to 7,448 s each on 16 vCPUs (Intel Xeon, Intel Xeon 6975P-C).", "a search of a guest's sites and forms on the learned potential PET-MAD (120 atoms): 48 s on 16 vCPUs (AMD EPYC).", "r²SCAN runs of the wide cell without a guest, in the DFT code, 2 runs (120 atoms): 336 to 2,115 s each on 16 vCPUs (Intel Xeon 6975P-C).", "r²SCAN relaxation and single point of a guest at one site, in the DFT code, 2 runs (120 atoms): 1,669 to 3,066 s each on 32 vCPUs (AMD EPYC, Intel Xeon).", "r²SCAN relaxation and single point of a guest at one site, in the DFT code, 3 runs (120 atoms): 93 to 94 s each on one H100.", "PBEsol search for the perfect crystal's volume, in the DFT code (1 atoms): 5 s on 8 vCPUs (AMD EPYC).", "PBEsol single points on r²SCAN's structures, in the DFT code, 3 runs (120 atoms): 821 to 1,073 s each on 16 vCPUs (AMD EPYC 9755, Intel Xeon 6975P-C).", "RPBE search for the perfect crystal's volume, in the DFT code (1 atoms): 5 s on 8 vCPUs (AMD EPYC).", "RPBE single points on r²SCAN's structures, in the DFT code, 3 runs (120 atoms): 792 to 2,551 s each on 16 vCPUs (AMD EPYC 9755, Intel Xeon)."]}